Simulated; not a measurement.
{"material": "P4₂/mnm RuIn₃(101) on P4₂/mnm SnO₂(110)", "family": "junctions of semiconductors and insulators", "design": {"substrate": "SnO2", "film": "RuIn3", "fit": 1}, "method": "One abrupt interface between two stoichiometric slabs in vacuum, at 0 K, with the film strained to the substrate. Indices are on the axes of each space group's standard setting. Each crystal was relaxed beforehand in r²SCAN+rVV10 in VASP. The learned potential PET-MAD ranked its faces and endings, and with D3 chose the arrangement, and but for magnetic metals and some other magnets set the film's thinning and inner displacements and each slab's far face, which DFT holds as they are. r²SCAN+rVV10 in our DFT code (PAW, 480 eV, dipole correction) relaxed up to 6 Å on each side of the interface, and the same atoms of each slab alone, for up to three pairs of endings. The values are those of the pair with the highest work of separation less the cost of its two cuts, which is the potential's less what the bare slabs gain in DFT. Band edges are those of the unstrained bulk crystals in HSE06, plus any spin–orbit shift from r²SCAN in VASP, lined up by the atoms' potentials in each slab's middle, and followed to the interface along any field there.", "check_against_measurements": {"summary": "The valence offsets were compared with published measurements on 103 pairs, whatever face was measured, and the conduction offsets on 40, many of them derived from measured gaps. They were 0.91 and 0.93 eV off (root mean square). Half of the valence offsets were within 0.38 eV, but 19 missed by over 1 eV, and the worst by 3.9 eV. Sorted afterwards, those with a face that is said to be made neutral by a partly filled plane, or with a warning of a field, did no better than predicting no change, and those with a gap of over 6 eV were about 1.2 eV off. The work and the dipole are unchecked. About a fifth of the library was added after this comparison: most of its magnets, ordered alloys and semimetals, every crystal of over 24 atoms, and those with Pr, Nd or a noble gas.", "properties": {"valence offset": {"bar": "missed, with a mean error in a change of 0.92 eV, against a bar of 0.35 and 1.76 for predicting no change", "least_change_taken_as_resolved": "0.95 eV"}, "conduction offset": {"bar": "missed, with a mean error in a change of 0.70 eV, against a bar of 0.35 and 1.42 for predicting no change", "least_change_taken_as_resolved": "0.95 eV"}}}, "warnings": ["Nothing tests how far the two crystals would react in time, or whether this interface could be grown. Other faces, endings or oxygen contents can give very different values."], "caution": "Some of these results are doubtful; see the notes after them.", "substrate": {"formula": "SnO2", "space_group": "P4_2/mnm", "lattice_lengths_A": [4.752, 4.752, 3.205], "face": "(110)", "cells_in_the_ending": 1, "outer_planes_before_relaxing": "O, Sn₂O₂ at 1.3 Å, O at 2.6 Å", "on_the_relaxed_bare_face": "each element's outermost atom lies at a depth of 0.0 Å for O and 1.2 Å for Sn", "hse06_gap_eV": 2.85, "r2scan_rvv10_gap_without_spin_orbit_coupling_eV": 1.75, "spin_orbit_coupling_included": true, "bare_ionisation_energy_eV": 9.12, "bare_electron_affinity_eV": 6.27}, "film": {"formula": "RuIn3", "space_group": "P4_2/mnm", "lattice_lengths_A": [7.008, 7.008, 7.279], "face": "(101)", "cells_in_the_ending": 1, "outer_planes_before_relaxing": "In, In₂ at 0.4 Å, Ru₂ at 0.8 Å, In₂ at 2.0 Å (the cut goes through a plane of In₂, and leaves it partly filled, with In)", "on_the_relaxed_bare_face": "each element's outermost atom lies at a depth of 0.0 Å for In and 0.8 Å for Ru", "note": "The lattice lengths are the unstrained crystal's, and the bare levels the strained film's.", "hse06_gap_eV": 0.56, "r2scan_rvv10_gap_without_spin_orbit_coupling_eV": 0.38, "spin_orbit_coupling_included": true, "bare_ionisation_energy_eV": 4.44, "bare_electron_affinity_eV": 3.88}, "fit": "1 cell of RuIn₃(101) on 3 of SnO₂(110), with [010] along [1-10], in 64.6 Å² and 188 atoms; the film is strained by −4.1% and −4.9% in the plane and +3.8% along its normal", "values": {"valence_offset_eV": 2.76, "conduction_offset_eV": 0.46, "work_of_separation_J_per_m2": 1.51, "shortest_distance_across_A": 2.2, "interface_dipole_eV": -1.93, "alignment": "staggered (type II), with the lower conduction edge in SnO₂ and the higher valence edge in RuIn₃"}, "standard_errors": {"work_of_separation_J_per_m2": 0.08, "valence_offset_eV": 0.21, "conduction_offset_eV": 0.21, "interface_dipole_eV": 0.22, "shortest_distance_across_A": 0.06}, "definitions": {"valence_offset_eV": "The film's valence edge less the substrate's.", "conduction_offset_eV": "The film's conduction edge less the substrate's.", "work_of_separation_J_per_m2": "The energy to part the interface into two relaxed slabs, with the film still strained.", "shortest_distance_across_A": "The shortest distance between an atom of the substrate and one of the film.", "interface_dipole_eV": "How far joining raises the film's levels against the substrate's, from where a common vacuum level puts them.", "standard_errors": "Rough allowances for tied endings, a field in a slab, charge in r²SCAN's bands or a semimetal's gap on the k-mesh. They aren't statistical, and leave out the method's own error."}, "search": ["the learned potential PET-MAD, with D3's dispersion, relaxed 30 placings of 3 pairs of endings, and has a work of separation of 1.44 J/m² for this one", "SnO₂ ends, before relaxing and in one cell of its face, in O, Sn₂O₂ at 1.3 Å, O at 2.6 Å", "RuIn₃ ends, before relaxing and in one cell of its face, in In, In₂ at 0.4 Å, Ru₂ at 0.8 Å, In₂ at 2.0 Å (the cut goes through a plane of In₂, and leaves it partly filled, with In)"], "other_endings": ["in the same DFT with RuIn₃ ending in In, In₂ at 0.5 Å, Ru₂ at 1.7 Å, In₂ at 2.1 Å (the cut goes through a plane of In₂, and leaves it partly filled, with In), which ranks 0.06 J/m² behind: valence offset +2.90 eV, conduction offset +0.61 eV, dipole −1.76 eV and work of separation 1.35 J/m², with a bare ionisation energy of 4.47 eV for RuIn₃ and In–O nearest across (its joined cell's furthest atom, of In, moved 2.15 Å; less sure, for charge in r²SCAN's own bands, states deep in a bare slab's gap, a rearranged joined cell, a rearranged bare slab and the start of a reaction or of mixing)", "in the same DFT with RuIn₃ ending in In, In at 0.5 Å, In at 1.1 Å, Ru₂ at 2.3 Å (the cut goes through a plane of In₂, and leaves it partly filled, with In), which ranks 0.20 J/m² behind: valence offset +3.14 eV, conduction offset +0.84 eV, dipole −1.74 eV and work of separation 1.15 J/m², with a bare ionisation energy of 4.24 eV for RuIn₃ and In–O nearest across (its joined cell's furthest atom, of In, moved 1.66 Å; less sure, for a field in a slab, charge in r²SCAN's own bands, states deep in a bare slab's gap and a rearranged joined cell)", "another pair of endings ties with the first, in this ranking or in the potential's alone, so its values could have come first"], "bonding": "shortest distance across 2.20 Å (In–O, the film's atom first); contacts within 1.17 times their covalent radii and 0.7 Å of both atoms' shortest: In–O 6.2 per nm² at 2.20–2.34 Å, Ru–O 1.5 per nm² at 2.41 Å, Ru–Sn 4.6 per nm² at 2.84–2.99 Å, In–Sn 3.1 per nm² at 2.90–3.01 Å", "structure": {"cell_A": [[0.0, 6.72, 0.0], [-9.614, 0.0, 0.0], [0.0, 0.0, 60.48]], "symbols": "O Sn Sn O O O O Sn Sn O O O O Sn Sn O O O O Sn Sn O O O O Sn Sn O O O O Sn Sn O O O O Sn Sn O O O O Sn Sn O O O O Sn Sn O O O O Sn Sn O O O O Sn Sn O O O O Sn Sn O O O O Sn Sn O O O O Sn Sn O O O O Sn Sn O O O O Sn Sn O O O O Sn Sn O O O O Sn Sn O O O In In In Ru Ru In In In In In In Ru Ru In In In In In In Ru Ru In In In In In In Ru Ru In In In In In In Ru Ru In In In In In In Ru Ru In In In In In In Ru Ru In In In In In In Ru Ru In In In In In In Ru Ru In In In In In In Ru Ru In In In", "substrate_atoms": 108, "positions_from_the_learned_potential_A": [[-6.41, 0.0, 7.28], [-6.41, 3.36, 8.72], [-4.81, 6.72, 8.45], [-4.81, 2.11, 8.46], [-4.81, 4.6, 8.45], [-6.41, 6.72, 9.9], [-6.41, 3.36, 10.71], [-6.41, 6.72, 11.94], [-4.81, 3.36, 12.03], [-4.81, 5.4, 11.99], [-4.81, 1.31, 11.99], [-6.41, 3.36, 13.29], [-6.41, 0.0, 14.04], [-6.41, 3.36, 15.34], [-4.81, 0.0, 15.34], [-4.81, 2.05, 15.34], [-4.81, 4.67, 15.34], [-6.41, 0.0, 16.65], [-6.41, 3.36, 17.4], [-6.41, 0.0, 18.7], [-4.81, 3.36, 18.7], [-4.81, 5.41, 18.7], [-4.81, 1.31, 18.7], [-6.41, 3.36, 20.01], [-6.41, 0.0, 20.76], [-6.41, 3.36, 22.05], [-4.8, 6.7, 22.06], [-4.82, 2.04, 22.12], [-4.8, 4.65, 22.04], [-6.42, 6.61, 23.37], [-6.42, 3.55, 24.13], [-6.45, 0.08, 25.38], [-4.82, 3.46, 25.44], [-4.78, 5.5, 25.6], [-4.9, 1.43, 25.21], [-6.43, 3.31, 26.81], [-3.21, 0.0, 7.28], [-3.21, 3.36, 8.72], [-1.6, 6.72, 8.45], [-1.6, 2.11, 8.46], [-1.6, 4.6, 8.45], [-3.2, 6.72, 9.9], [-3.21, 3.36, 10.71], [-3.2, 6.72, 11.94], [-1.6, 3.36, 12.03], [-1.6, 5.4, 11.99], [-1.6, 1.31, 11.99], [-3.2, 3.36, 13.29], [-3.2, 0.0, 14.04], [-3.2, 3.36, 15.34], [-1.6, 0.0, 15.34], [-1.6, 2.05, 15.34], [-1.6, 4.67, 15.34], [-3.2, 0.0, 16.65], [-3.2, 3.36, 17.4], [-3.2, 0.0, 18.7], [-1.6, 3.36, 18.7], [-1.6, 5.41, 18.7], [-1.6, 1.31, 18.7], [-3.2, 3.36, 20.01], [-3.2, 0.0, 20.76], [-3.21, 3.35, 22.03], [-1.61, 6.71, 22.06], [-1.59, 2.05, 22.13], [-1.62, 4.65, 22.05], [-3.22, 6.67, 23.41], [-3.23, 3.46, 24.1], [-3.23, 0.25, 25.45], [-1.56, 3.38, 25.26], [-1.61, 5.42, 25.64], [-1.52, 1.36, 25.06], [-3.13, 3.28, 26.73], [-0.0, 0.0, 7.28], [-0.0, 3.36, 8.72], [-8.01, 6.72, 8.45], [-8.01, 2.11, 8.46], [-8.01, 4.6, 8.45], [-9.61, 6.72, 9.9], [-0.0, 3.36, 10.71], [-0.0, 6.72, 11.94], [-8.01, 3.36, 12.03], [-8.01, 5.4, 11.99], [-8.01, 1.31, 11.99], [0.0, 3.36, 13.29], [0.0, 0.0, 14.04], [0.0, 3.36, 15.34], [-8.01, 0.0, 15.34], [-8.01, 2.05, 15.34], [-8.01, 4.67, 15.34], [0.0, 0.0, 16.65], [0.0, 3.36, 17.4], [0.0, 0.0, 18.7], [-8.01, 3.36, 18.7], [-8.01, 5.41, 18.7], [-8.01, 1.31, 18.7], [0.0, 3.36, 20.01], [0.0, 0.0, 20.76], [-9.6, 3.38, 22.02], [-8.01, 6.71, 22.03], [-8.01, 2.05, 22.12], [-8.0, 4.66, 22.0], [-9.6, 6.57, 23.36], [-9.55, 3.57, 24.07], [-9.6, 0.02, 25.37], [-8.0, 3.37, 25.42], [-8.03, 5.43, 25.71], [-8.03, 1.35, 25.1], [-0.02, 3.21, 26.67], [-1.01, 1.9, 52.92], [-3.46, 4.34, 52.96], [-8.04, 3.83, 53.2], [-0.87, 4.45, 52.39], [-5.69, 3.18, 52.36], [-6.98, 1.34, 51.17], [-2.02, 6.47, 51.14], [-3.97, 1.99, 50.89], [-8.76, 5.67, 50.86], [-1.22, 3.31, 50.08], [-5.99, 4.55, 50.25], [-7.21, 6.59, 48.96], [-2.4, 1.18, 48.91], [-4.57, 6.58, 48.51], [-9.37, 1.18, 48.5], [-6.48, 2.23, 48.13], [-1.69, 5.58, 48.05], [-8.44, 4.55, 47.73], [-3.65, 3.22, 47.74], [-5.79, 4.55, 47.26], [-0.99, 3.24, 47.26], [-2.18, 1.16, 46.06], [-6.99, 6.66, 46.07], [-8.99, 2.21, 45.5], [-4.18, 5.58, 45.5], [-6.17, 3.28, 44.94], [-1.37, 4.5, 44.93], [-2.57, 6.6, 43.73], [-7.37, 1.2, 43.72], [-9.54, 6.58, 43.28], [-4.73, 1.19, 43.27], [-1.86, 2.22, 42.88], [-6.67, 5.58, 42.88], [-3.81, 4.58, 42.47], [-8.61, 3.26, 42.49], [-1.17, 4.55, 42.02], [-5.98, 3.24, 42.02], [-7.17, 1.16, 40.82], [-2.37, 6.66, 40.82], [-4.36, 2.21, 40.26], [-9.17, 5.58, 40.26], [-1.55, 3.28, 39.7], [-6.36, 4.5, 39.69], [-7.56, 6.6, 38.49], [-2.74, 1.2, 38.48], [-4.91, 6.58, 38.03], [-0.11, 1.19, 38.02], [-6.85, 2.22, 37.63], [-2.04, 5.58, 37.64], [-8.8, 4.58, 37.23], [-3.98, 3.26, 37.25], [-6.15, 4.55, 36.78], [-1.36, 3.24, 36.78], [-2.55, 1.16, 35.58], [-7.36, 6.66, 35.58], [-9.35, 2.21, 35.01], [-4.54, 5.58, 35.01], [-6.54, 3.28, 34.45], [-1.73, 4.5, 34.44], [-2.93, 6.6, 33.25], [-7.73, 1.2, 33.24], [-0.26, 6.6, 32.81], [-5.11, 1.21, 32.72], [-2.25, 2.25, 32.57], [-7.05, 5.59, 32.23], [-4.19, 4.56, 32.0], [-8.94, 3.2, 31.97], [-1.49, 4.57, 31.72], [-6.34, 3.22, 31.39], [-7.53, 1.13, 30.13], [-2.65, 6.7, 30.51], [-4.58, 2.44, 29.68], [-9.57, 5.35, 29.63], [-1.75, 2.99, 29.65], [-6.86, 4.15, 28.83], [-7.88, 6.39, 27.9], [-2.97, 1.06, 28.14], [-5.33, 0.01, 28.13], [-0.22, 1.44, 27.93], [-2.45, 5.16, 27.8]], "relaxed_positions_A": [[-6.41, 0.0, 7.28], [-6.41, 3.36, 8.72], [-4.81, 6.72, 8.45], [-4.81, 2.11, 8.46], [-4.81, 4.6, 8.45], [-6.41, 6.72, 9.9], [-6.41, 3.36, 10.71], [-6.41, 6.72, 11.94], [-4.81, 3.36, 12.03], [-4.81, 5.4, 11.99], [-4.81, 1.31, 11.99], [-6.41, 3.36, 13.29], [-6.41, 0.0, 14.04], [-6.41, 3.36, 15.34], [-4.81, 0.0, 15.34], [-4.81, 2.05, 15.34], [-4.81, 4.67, 15.34], [-6.41, 0.0, 16.65], [-6.41, 3.36, 17.4], [-6.41, 0.0, 18.7], [-4.81, 3.36, 18.7], [-4.81, 5.41, 18.7], [-4.81, 1.31, 18.7], [-6.41, 3.36, 20.01], [-6.41, 0.0, 20.76], [-6.41, 3.37, 22.07], [-4.8, 6.7, 22.07], [-4.82, 2.04, 22.09], [-4.8, 4.66, 22.02], [-6.41, 6.6, 23.36], [-6.4, 3.53, 24.13], [-6.45, 0.11, 25.39], [-4.82, 3.46, 25.46], [-4.8, 5.5, 25.58], [-4.87, 1.44, 25.19], [-6.43, 3.29, 26.81], [-3.21, 0.0, 7.28], [-3.21, 3.36, 8.72], [-1.6, 6.72, 8.45], [-1.6, 2.11, 8.46], [-1.6, 4.6, 8.45], [-3.2, 6.72, 9.9], [-3.21, 3.36, 10.71], [-3.2, 6.72, 11.94], [-1.6, 3.36, 12.03], [-1.6, 5.4, 11.99], [-1.6, 1.31, 11.99], [-3.2, 3.36, 13.29], [-3.2, 0.0, 14.04], [-3.2, 3.36, 15.34], [-1.6, 0.0, 15.34], [-1.6, 2.05, 15.34], [-1.6, 4.67, 15.34], [-3.2, 0.0, 16.65], [-3.2, 3.36, 17.4], [-3.2, 0.0, 18.7], [-1.6, 3.36, 18.7], [-1.6, 5.41, 18.7], [-1.6, 1.31, 18.7], [-3.2, 3.36, 20.01], [-3.2, 0.0, 20.76], [-3.21, 3.35, 22.05], [-1.61, 6.71, 22.07], [-1.59, 2.05, 22.1], [-1.61, 4.65, 22.02], [-3.21, 6.67, 23.41], [-3.22, 3.47, 24.1], [-3.23, 0.22, 25.48], [-1.57, 3.37, 25.3], [-1.59, 5.42, 25.64], [-1.53, 1.35, 25.14], [-3.15, 3.3, 26.73], [-0.0, 0.0, 7.28], [-0.0, 3.36, 8.72], [-8.01, 6.72, 8.45], [-8.01, 2.11, 8.46], [-8.01, 4.6, 8.45], [-9.61, 6.72, 9.9], [-0.0, 3.36, 10.71], [-0.0, 6.72, 11.94], [-8.01, 3.36, 12.03], [-8.01, 5.4, 11.99], [-8.01, 1.31, 11.99], [0.0, 3.36, 13.29], [0.0, 0.0, 14.04], [0.0, 3.36, 15.34], [-8.01, 0.0, 15.34], [-8.01, 2.05, 15.34], [-8.01, 4.67, 15.34], [0.0, 0.0, 16.65], [0.0, 3.36, 17.4], [0.0, 0.0, 18.7], [-8.01, 3.36, 18.7], [-8.01, 5.41, 18.7], [-8.01, 1.31, 18.7], [0.0, 3.36, 20.01], [0.0, 0.0, 20.76], [-9.61, 3.37, 22.04], [-8.01, 6.71, 22.05], [-8.01, 2.05, 22.08], [-8.0, 4.66, 21.99], [-9.61, 6.57, 23.35], [-9.58, 3.55, 24.07], [-9.57, 0.02, 25.37], [-7.99, 3.34, 25.43], [-8.02, 5.39, 25.66], [-8.03, 1.36, 25.0], [-0.01, 3.18, 26.68], [-1.06, 1.92, 52.97], [-3.51, 4.36, 53.02], [-8.09, 3.85, 53.25], [-0.92, 4.48, 52.44], [-5.74, 3.2, 52.42], [-7.03, 1.36, 51.23], [-2.07, 6.49, 51.19], [-4.02, 2.01, 50.94], [-8.81, 5.7, 50.91], [-1.27, 3.33, 50.13], [-6.04, 4.57, 50.3], [-7.25, 6.62, 49.01], [-2.45, 1.2, 48.97], [-4.62, 6.6, 48.57], [-9.42, 1.2, 48.55], [-6.53, 2.25, 48.19], [-1.73, 5.6, 48.1], [-8.48, 4.57, 47.79], [-3.69, 3.25, 47.79], [-5.84, 4.57, 47.32], [-1.04, 3.26, 47.32], [-2.23, 1.18, 46.12], [-7.04, 6.69, 46.12], [-9.03, 2.24, 45.55], [-4.22, 5.6, 45.55], [-6.22, 3.3, 44.99], [-1.42, 4.52, 44.98], [-2.61, 6.63, 43.79], [-7.41, 1.22, 43.78], [-9.59, 6.61, 43.33], [-4.78, 1.21, 43.32], [-1.91, 2.24, 42.93], [-6.71, 5.6, 42.93], [-3.86, 4.6, 42.53], [-8.66, 3.28, 42.55], [-1.21, 4.57, 42.08], [-6.03, 3.26, 42.08], [-7.22, 1.18, 40.88], [-2.41, 6.69, 40.88], [-4.41, 2.24, 40.31], [-9.21, 5.6, 40.31], [-1.6, 3.3, 39.75], [-6.41, 4.52, 39.74], [-7.6, 6.63, 38.54], [-2.79, 1.22, 38.54], [-4.96, 6.61, 38.09], [-0.16, 1.21, 38.08], [-6.9, 2.24, 37.69], [-2.09, 5.6, 37.69], [-8.85, 4.6, 37.28], [-4.03, 3.28, 37.31], [-6.2, 4.57, 36.84], [-1.4, 3.26, 36.84], [-2.59, 1.18, 35.63], [-7.4, 6.69, 35.64], [-9.4, 2.24, 35.07], [-4.59, 5.6, 35.07], [-6.59, 3.3, 34.51], [-1.78, 4.52, 34.5], [-2.98, 6.63, 33.3], [-7.78, 1.22, 33.3], [-0.33, 6.64, 32.87], [-5.18, 1.22, 32.77], [-2.31, 2.28, 32.6], [-7.12, 5.6, 32.33], [-4.25, 4.59, 32.04], [-9.02, 3.21, 32.05], [-1.55, 4.6, 31.75], [-6.44, 3.24, 31.44], [-7.58, 1.15, 30.18], [-2.69, 6.72, 30.55], [-4.63, 2.43, 29.82], [-9.56, 5.39, 29.72], [-1.84, 3.08, 29.62], [-6.88, 4.17, 28.86], [-7.94, 6.37, 27.85], [-3.04, 1.13, 28.17], [-5.4, 0.09, 28.09], [-0.3, 1.39, 27.93], [-2.42, 5.24, 27.82]], "largest_force_eV_per_A": 0.059}, "notes_on_the_results": {"warnings": ["Alone, the slab of RuIn₃ has states deep in its gap, as a face that isn't fully reconstructed does. Its bare levels, the dipole and the work may therefore be far from a real surface's, and so may the line-up where the crystals hardly bond.", "In r²SCAN's narrower gaps the two crystals' bands overlap, so charge that passes between them may make the offsets too small."]}, "run_times": ["structure search with the learned potential PET-MAD and D3 (188 atoms): 540 s on 16 vCPUs (AMD EPYC).", "r²SCAN+rVV10 potentials and edges of a bulk crystal in our DFT code, 2 runs (6 to 16 atoms): 6 to 7 s each on 16 vCPUs (AMD EPYC, Intel Xeon).", "HSE06 band edges of a bulk crystal in our DFT code (6 atoms): 5 s on 16 vCPUs (AMD EPYC).", "HSE06 band edges of a bulk crystal in our DFT code (16 atoms): 5 s on 60 vCPUs (AMD EPYC).", "r²SCAN+rVV10 relaxation of a slab in our DFT code, 7 runs (80 to 188 atoms): 88 to 2,029 s each on 16 vCPUs (AMD EPYC).", "r²SCAN+rVV10 single point of a slab in our DFT code, 7 runs (80 to 188 atoms): 42 to 373 s each on 16 vCPUs (AMD EPYC)."]}